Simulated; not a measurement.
{"formula": "CaNb2F12", "space_group": "C2", "property": "infrared spectrum", "method": {"name": "r²SCAN+rVV10, from the harmonic vibrations at Γ and the Born charges, with the response to a field in r²SCAN", "program": "dft", "known_error": "In our tests of r²SCAN on 200 measured infrared and Raman lines of 41 crystals, half of the frequencies were within 1.6% and nine in ten within 7%, soft ones worst, but no intensity was compared with a measurement."}, "notes": ["By symmetry, the optical modes are 21A + 21B, seen in both Raman and infrared spectra.", "Only a few kinds of bond are examined in naming a mode's motion, so it may also stretch others.", "The lines are at their harmonic, transverse frequencies. Stability away from Γ wasn't calculated. Intensities are areas, averaged over directions and for a mole of the formula as it's written. A relative one has the largest as 100. Brackets give the direction of the field that is absorbed. Only the main shares of the kinetic energy are given.", "The remaining notes are on the crystal's structure and ground state.", "The gap of a halide in r²SCAN+rVV10 is typically 25 to 35% too narrow, by our tests."], "values": {"infrared_active_lines": 42, "strongest_line_cm-1": 560, "its_intensity_km_per_mol": 1154, "total_intensity_km_per_mol": 4992, "highest_polar_longitudinal_frequency_cm-1": 755, "lines": [{"frequency_cm-1": 56, "symmetry": "B (⊥ b)", "relative_intensity": 0, "raman_active": true, "kinetic_energy": "F 62%, Nb 38%", "motion": "shifts NbF₆ groups"}, {"frequency_cm-1": 61, "symmetry": "A (∥ b)", "relative_intensity": 0, "raman_active": true, "kinetic_energy": "F 64%, Nb 36%", "motion": "shifts NbF₆ groups"}, {"frequency_cm-1": 84, "symmetry": "B (⊥ b)", "relative_intensity": 0, "raman_active": true, "kinetic_energy": "F 93%", "motion": "turns NbF₆ groups"}, {"frequency_cm-1": 87, "symmetry": "A (∥ b)", "relative_intensity": 0, "raman_active": true, "kinetic_energy": "F 67%, Nb 32%", "motion": "shifts NbF₆ groups"}, {"frequency_cm-1": 93, "symmetry": "A (∥ b)", "relative_intensity": 0, "raman_active": true, "kinetic_energy": "F 82%", "motion": "turns NbF₆ groups"}, {"frequency_cm-1": 100, "symmetry": "B (⊥ b)", "relative_intensity": 0, "raman_active": true, "kinetic_energy": "F 94%", "motion": "turns NbF₆ groups"}, {"frequency_cm-1": 101, "symmetry": "A (∥ b)", "relative_intensity": 0, "raman_active": true, "kinetic_energy": "F 93%", "motion": "turns NbF₆ groups"}, {"frequency_cm-1": 106, "symmetry": "B (⊥ b)", "relative_intensity": 2, "raman_active": true, "kinetic_energy": "F 88%", "motion": "turns NbF₆ groups"}, {"frequency_cm-1": 131, "symmetry": "A (∥ b)", "relative_intensity": 0, "raman_active": true, "kinetic_energy": "F 95%"}, {"frequency_cm-1": 137, "symmetry": "B (⊥ b)", "relative_intensity": 5, "raman_active": true, "kinetic_energy": "F 89%", "motion": "bends NbF₆ groups"}, {"frequency_cm-1": 147, "symmetry": "A (∥ b)", "relative_intensity": 7, "raman_active": true, "kinetic_energy": "F 90%", "motion": "bends NbF₆ groups"}, {"frequency_cm-1": 148, "symmetry": "B (⊥ b)", "relative_intensity": 0, "raman_active": true, "kinetic_energy": "F 95%", "motion": "bends NbF₆ groups"}, {"frequency_cm-1": 153, "symmetry": "B (⊥ b)", "relative_intensity": 4, "raman_active": true, "kinetic_energy": "F 89%", "motion": "bends NbF₆ groups"}, {"frequency_cm-1": 160, "symmetry": "A (∥ b)", "relative_intensity": 0, "raman_active": true, "kinetic_energy": "F 94%", "motion": "bends NbF₆ groups"}, {"frequency_cm-1": 181, "symmetry": "B (⊥ b)", "relative_intensity": 3, "raman_active": true, "kinetic_energy": "F 55%, Ca 29%, Nb 16%", "motion": "bends NbF₆ groups"}, {"frequency_cm-1": 184, "symmetry": "A (∥ b)", "relative_intensity": 1, "raman_active": true, "kinetic_energy": "F 53%, Ca 30%, Nb 17%", "motion": "bends NbF₆ groups"}, {"frequency_cm-1": 196, "symmetry": "B (⊥ b)", "relative_intensity": 16, "raman_active": true, "kinetic_energy": "F 80%, Nb 19%", "motion": "bends NbF₆ groups"}, {"frequency_cm-1": 212, "symmetry": "B (⊥ b)", "relative_intensity": 17, "raman_active": true, "kinetic_energy": "F 74%, Nb 26%", "motion": "bends NbF₆ groups"}, {"frequency_cm-1": 218, "symmetry": "A (∥ b)", "relative_intensity": 12, "raman_active": true, "kinetic_energy": "F 82%, Nb 18%", "motion": "bends NbF₆ groups"}, {"frequency_cm-1": 221, "symmetry": "A (∥ b)", "relative_intensity": 4, "raman_active": true, "kinetic_energy": "F 92%", "motion": "bends NbF₆ groups"}, {"frequency_cm-1": 235, "symmetry": "B (⊥ b)", "relative_intensity": 0, "raman_active": true, "kinetic_energy": "F 64%, Ca 24%", "motion": "bends NbF₆ groups"}, {"frequency_cm-1": 238, "symmetry": "A (∥ b)", "relative_intensity": 0, "raman_active": true, "kinetic_energy": "F 65%, Ca 22%", "motion": "bends NbF₆ groups"}, {"frequency_cm-1": 253, "symmetry": "A (∥ b)", "relative_intensity": 0, "raman_active": true, "kinetic_energy": "F 77%, Nb 23%", "motion": "bends NbF₆ groups"}, {"frequency_cm-1": 275, "symmetry": "B (⊥ b)", "relative_intensity": 1, "raman_active": true, "kinetic_energy": "F 89%", "motion": "bends NbF₆ groups"}, {"frequency_cm-1": 291, "symmetry": "B (⊥ b)", "relative_intensity": 2, "raman_active": true, "kinetic_energy": "F 95%", "motion": "bends NbF₆ groups"}, {"frequency_cm-1": 293, "symmetry": "A (∥ b)", "relative_intensity": 2, "raman_active": true, "kinetic_energy": "F 96%", "motion": "bends NbF₆ groups"}, {"frequency_cm-1": 298, "symmetry": "A (∥ b)", "relative_intensity": 0, "raman_active": true, "kinetic_energy": "F 99%", "motion": "bends NbF₆ groups"}, {"frequency_cm-1": 313, "symmetry": "A (∥ b)", "relative_intensity": 7, "raman_active": true, "kinetic_energy": "F 75%, Ca 20%", "motion": "bends NbF₆ groups"}, {"frequency_cm-1": 313, "symmetry": "B (⊥ b)", "relative_intensity": 8, "raman_active": true, "kinetic_energy": "F 75%, Ca 21%", "motion": "bends NbF₆ groups"}, {"frequency_cm-1": 350, "symmetry": "B (⊥ b)", "relative_intensity": 7, "raman_active": true, "kinetic_energy": "Ca 60%, F 31%"}, {"frequency_cm-1": 469, "symmetry": "B (⊥ b)", "relative_intensity": 12, "raman_active": true, "kinetic_energy": "F 94%", "motion": "stretches Nb–F antisymmetrically"}, {"frequency_cm-1": 469, "symmetry": "A (∥ b)", "relative_intensity": 26, "raman_active": true, "kinetic_energy": "F 94%", "motion": "stretches Nb–F antisymmetrically"}, {"frequency_cm-1": 476, "symmetry": "A (∥ b)", "relative_intensity": 20, "raman_active": true, "kinetic_energy": "F 95%", "motion": "stretches Nb–F antisymmetrically"}, {"frequency_cm-1": 477, "symmetry": "B (⊥ b)", "relative_intensity": 34, "raman_active": true, "kinetic_energy": "F 95%", "motion": "stretches Nb–F antisymmetrically"}, {"frequency_cm-1": 560, "symmetry": "B (⊥ b)", "relative_intensity": 100, "raman_active": true, "kinetic_energy": "F 81%, Nb 18%", "motion": "stretches Nb–F"}, {"frequency_cm-1": 644, "symmetry": "A (∥ b)", "relative_intensity": 0, "raman_active": true, "kinetic_energy": "F 88%", "motion": "stretches Nb–F"}, {"frequency_cm-1": 669, "symmetry": "B (⊥ b)", "relative_intensity": 62, "raman_active": true, "kinetic_energy": "F 82%, Nb 18%", "motion": "stretches Nb–F antisymmetrically"}, {"frequency_cm-1": 670, "symmetry": "A (∥ b)", "relative_intensity": 0, "raman_active": true, "kinetic_energy": "F 81%, Nb 19%", "motion": "stretches Nb–F antisymmetrically"}, {"frequency_cm-1": 683, "symmetry": "B (⊥ b)", "relative_intensity": 0, "raman_active": true, "kinetic_energy": "F 82%, Nb 18%", "motion": "stretches Nb–F antisymmetrically"}, {"frequency_cm-1": 685, "symmetry": "A (∥ b)", "relative_intensity": 62, "raman_active": true, "kinetic_energy": "F 82%, Nb 18%", "motion": "stretches Nb–F antisymmetrically"}, {"frequency_cm-1": 720, "symmetry": "B (⊥ b)", "relative_intensity": 13, "raman_active": true, "kinetic_energy": "F 93%", "motion": "stretches Nb–F"}, {"frequency_cm-1": 746, "symmetry": "A (∥ b)", "relative_intensity": 0, "raman_active": true, "kinetic_energy": "F 83%, Nb 17%", "motion": "stretches Nb–F"}]}, "structure": {"cell": {"a": 5.071, "b": 8.723, "c": 9.766, "beta": 100.72}, "sites": [["Ca", "2a", 0, 0, 0], ["Nb", "4c", 0.0998, 0.6659, 0.2802], ["F", "4c", 0.0938, 0.8156, 0.8551], ["F", "4c", 0.1008, 0.5186, 0.8548], ["F", "4c", 0.153, 0.1639, 0.8545], ["F", "4c", 0.1852, 0.6653, 0.6256], ["F", "4c", 0.2081, 0.0067, 0.6257], ["F", "4c", 0.2106, 0.3259, 0.6254]], "relaxed_in": "r²SCAN+rVV10", "starting_structure": "a guess, made by putting other elements into another crystal's structure, and relaxing or resizing it with learned potentials"}, "ground_state": {"method": "r²SCAN+rVV10", "program": "dft", "energy_above_hull_meV_per_atom": 6, "magnetic_order": "none"}, "notes_on_the_results": {"notes": ["The Born charges, as means over directions and each element's atoms, are 2.57 for Ca, 5.04 for Nb and −1.05 for F. A line's dipole needn't follow from the mean Born charges, since their principal values run from −2.18 to −0.47 for F.", "The remaining notes are on the crystal's structure and ground state.", "The crystal's relaxation began in space group P1 with 15 atoms in the primitive cell, and ended within 0.03 Å of the higher symmetry of space group C2."]}, "run_times": {"this_property": ["r²SCAN+rVV10 finite-difference Γ-point phonons with their ground state (15 atoms, 60 k-points): 5.8 min on 16 vCPUs (AMD EPYC).", "r²SCAN DFPT permittivity and Born charges with their ground state (15 atoms, 60 k-points, further k-points of its own for the field's response): 15 s on 16 vCPUs (AMD EPYC).", "Together these used 97 vCPU-minutes."]}}